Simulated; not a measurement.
{"formula": "Ba4LaIr3O12", "space_group": "C2/m", "property": "magnetic ordering temperature, exchange couplings and magnons", "method": {"name": "r²SCAN fit to collinear orders' energies, with a classical Monte Carlo", "program": "The DFT code and UppASD 6.0.2", "known_error": "On insulators in our tests, it came within a quarter of the measured ordering temperature for 8 of 17, and was mostly too high."}, "notes": ["These values belong to the calculated collinear order, which may well not be the real one, and another order would have others.", "The couplings are from the energies of collinear orders, with the relaxed crystal held. 19 runs were made, in cells of up to 40 atoms. The k-meshes have 30 to 64 points.", "The model leaves out anisotropy, which can hold a collinear order against a small gain.", "The Curie–Weiss temperature is much rougher than an ordering temperature, and can have the wrong sign where couplings compete.", "A coupling's neighbours are the number of such pairs that an atom of its first site has, on average.", "With the same couplings, quantum spins S would have mean-field and Curie–Weiss temperatures (S + 1)/S times as large as these classical ones.", "An element's sites are numbered as they come in the structure.", "The values leave out spin–orbit coupling.", "The remaining notes are on the crystal's structure and ground state.", "The ground state's two gaps alone don't show whether spin–orbit coupling has inverted the bands.", "The magnetic orders were compared without spin–orbit coupling, which is strong on Ir, and can change which is lowest.", "r²SCAN can choose the wrong magnetic order, or give one to a crystal that really has none."], "caution": "The crystal's structure or ground state is in some doubt; see the notes after the results.", "structure": {"cell": {"a": 10.251, "b": 5.995, "c": 10.751, "beta": 111.83}, "sites": [["Ba", "4i", 0.1281, 0, 0.3905], ["Ba", "4i", 0.2732, 0, 0.8428], ["La", "2a", 0, 0, 0], ["Ir", "2d", 0, 0.5, 0.5], ["Ir", "4i", 0.4324, 0, 0.2482], ["O", "4i", 0.2473, 0, 0.1127], ["O", "4i", 0.374, 0, 0.6061], ["O", "8j", 0.0111, 0.2641, 0.8465], ["O", "8j", 0.1129, 0.2637, 0.6328]], "relaxed_in": "r²SCAN", "starting_structure": "a guess, made by putting other elements into another crystal's structure, and relaxing or resizing it with learned potentials"}, "values": {"neel_temperature_K": null, "mean_field_temperature_K": null, "curie_weiss_temperature_K": -20, "model_keeps_the_order": false, "magnon_bandwidth_meV": null, "mean_spins_with_what_they_induce_μB": {"Ir2": 1.0}, "chief_couplings": [{"pair": "Ir2–Ir2", "distance_Å": 5.07, "neighbours": 1, "spins": "opposed", "J_meV": -12.7}, {"pair": "Ir2–Ir2", "distance_Å": 5.94, "neighbours": 4, "spins": "parallel", "J_meV": 1.0}, {"pair": "Ir2–Ir2", "distance_Å": 5.99, "neighbours": 1, "spins": "opposed", "J_meV": -1.1}, {"pair": "Ir2–Ir2", "distance_Å": 5.99, "neighbours": 2, "spins": "parallel", "J_meV": 0.6}, {"pair": "Ir2–Ir2", "distance_Å": 6.05, "neighbours": 2, "spins": "opposed", "J_meV": 1.3}, {"pair": "Ir2–Ir2", "distance_Å": 7.38, "neighbours": 2, "spins": "opposed", "J_meV": -0.17}, {"pair": "Ir2–Ir2", "distance_Å": 8.48, "neighbours": 2, "spins": "opposed", "J_meV": 0.7}]}, "ground_state": {"method": "r²SCAN", "program": "dft", "energy_above_hull_meV_per_atom": 0, "magnetic_order": "antiferromagnetic"}, "notes_on_the_results": {"notes": ["They are fitted to E = −Σ J e·e over pairs of unit vectors, so a positive J favours parallel spins. There are 8 couplings, out to 8.5 Å, which take in those of longer bonds. Of the couplings, 1 is too small to tell from none, and taken as none. The fit has no separate term for one bond within that reach. The fit misses the energies by 0.20 meV per spin, where those energies span 19 meV per spin. So large a misfit could hide weak couplings that matter, so the results are rough. One of the orders lies 2.7 meV per spin below the calculated order.", "All of one atom's couplings add up to: Ir2 +15.0 meV. In such a sum each counts as positive where it favours this order. In the model, parallel spins lie 10 meV per spin above this order, with the structure held.", "Cooled in UppASD, the model ends in another collinear order, 2.9 meV per spin below this order. That gain is 28.0% of the cooled state's energy. In that state the Ir2–Ir2 pairs at 6.05 Å that are opposed in this order have a mean cosine of +1.00, and the Ir2–Ir2 pairs at 8.48 Å that are opposed in this order have a mean cosine of +1.00.", "In a classical Monte Carlo (UppASD) the cooled state orders at 43 K, against 81 K in mean field. Since that state isn't the collinear order that was calculated, neither of its temperatures is given as a value.", "The remaining notes are on the crystal's structure and ground state.", "Without a U, the gap in r²SCAN of a compound with moments on an open d shell can be several times too narrow."]}, "run_times": {"this_property": ["r²SCAN single point, 24 runs (spin-polarised): from 11 s (20 atoms, 64 k-points) to 51 s (40 atoms, 36 k-points) on 16 vCPUs (AMD EPYC), summing to 12 min.", "UppASD, classical Heisenberg Monte Carlo temperature scan with the model's ground state (2 spins and 14 couplings per cell, supercells of some thousands of spins): 28 s on 16 vCPUs (AMD EPYC).", "Together these used 3.3 vCPU-hours."]}}